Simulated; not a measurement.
{"material": "Ccce AuSn₄(010) on P4/nmm NdOCl(001)", "family": "metals on semiconductors and insulators", "design": {"substrate": "NdOCl", "film": "AuSn4", "fit": 1}, "method": "One abrupt interface between two stoichiometric slabs in vacuum, at 0 K, with the film strained to the substrate. Indices are on the axes of each space group's standard setting. Each crystal was relaxed beforehand in r²SCAN+rVV10 in VASP. The learned potential PET-MAD ranked its faces and endings, and with D3 chose the arrangement, and but for magnetic metals and some other magnets set the film's thinning and inner displacements and each slab's far face, which DFT holds as they are. r²SCAN+rVV10 in our DFT code (PAW, 480 eV, dipole correction) relaxed up to 6 Å on each side of the interface, and the same atoms of each slab alone, for up to three pairs of endings. The values are those of the pair with the highest work of separation less the cost of its two cuts, which is the potential's less what the bare slabs gain in DFT. Band edges are those of the unstrained bulk crystals in HSE06, plus any spin–orbit shift from r²SCAN in VASP, lined up by the atoms' potentials in each slab's middle, and followed to the interface along any field there.", "check_against_measurements": {"summary": "The barriers were compared with published measurements on 249 pairs, whatever face was measured and with a pair's two barriers related by its measured gap, and were 0.45 eV off for electrons and 0.53 for holes (root mean square), with the largest misses on wide gaps. Their differences between two substrates under one metal beat predicting none, though for electrons only narrowly without the gaps of over 5 eV, but those between two metals on one substrate didn't: they were 0.44 eV off against 0.38, though 70% of those measured at 0.2 eV or more had the right sign. The works were compared with those of 62 pairs, mostly from liquid drops on ceramics or glass and then raised by 28% (the median by which the solid metals' calculated surface energies exceed their liquids' measured surface tensions), and were 0.76 J/m² too high on average, most of all on nitrides, SiC and diamond, and their differences were worse than predicting none (1.04 against 0.54 J/m²). The dipole is unchecked. Where two metals' barriers were calculated to differ by 0.65 eV or more, the measured difference was typically a third of that, so a ranking of metals is the calculation's, and may not hold in real contacts. The 25 electron barriers that were calculated at 0.6 eV or less, with 1.5 eV or more for holes, were 0.5 eV too low on average. About a fifth of the library was added after this comparison: most of its magnets, ordered alloys and semimetals, every crystal of over 24 atoms, and those with Pr, Nd or a noble gas. Eleven electron barriers with those metals, seven of them Cr's, were then 0.77 eV off, or 0.43 without Cr on BN, which was 2.2 eV too low. Three more were stopped unfinished.", "properties": {"electron barrier": {"bar": "missed, with an error in a change of substrate of 0.63 eV, against a bar of 0.40 and 1.31 for predicting no change", "least_change_taken_as_resolved": "0.65 eV"}, "hole barrier": {"bar": "missed, with an error in a change of substrate of 0.80 eV, against a bar of 0.40 and 1.71 for predicting no change", "least_change_taken_as_resolved": "0.8 eV"}}, "failed": {"a barrier's change between two metals on one substrate": "an error of 0.44 eV, against a bar of 0.40 and 0.38 for predicting no change", "work of separation": "an error in a change of 1.04 J/m², against a bar of 0.45 and 0.54 for predicting no change"}}, "known_limit": "Against measurements of liquid metals on crystals with a gap, this method's works of separation did worse than predicting no change. They are those of ideal, clean faces, and can be many times the measured ones, above all on diamond, SiC and nitrides.", "warnings": ["The 4f electrons of Nd are held in the core, as for a trivalent atom, by pslibrary's PAW files with an added f projector that was set by agreement with VASP.", "In real NdOCl, 4f levels can lie inside this gap, which may then be narrower by half an eV or more, and neither code has them.", "Nothing tests how far the two crystals would react in time, or whether this interface could be grown. Other faces, endings or oxygen contents can give very different values."], "substrate": {"formula": "NdOCl", "space_group": "P4/nmm", "lattice_lengths_A": [4.031, 4.031, 6.765], "face": "(001)", "cells_in_the_ending": 1, "outer_planes_before_relaxing": "Cl, Nd at 1.3 Å, O₂ at 2.5 Å", "on_the_relaxed_bare_face": "each element's outermost atom lies at a depth of 0.0 Å for Cl, 1.4 Å for Nd and 2.6 Å for O", "hse06_gap_eV": 5.94, "r2scan_rvv10_gap_without_spin_orbit_coupling_eV": 5.06, "spin_orbit_coupling_included": true, "bare_ionisation_energy_eV": 8.0, "bare_electron_affinity_eV": 2.06}, "film": {"formula": "AuSn4", "space_group": "Ccce", "lattice_lengths_A": [6.533, 11.803, 6.516], "face": "(010)", "cells_in_the_ending": 1, "outer_planes_before_relaxing": "Au, Sn₄ at 1.5 Å (the cut goes through a plane of Au₂, and leaves it partly filled, with Au)", "on_the_relaxed_bare_face": "each element's outermost atom lies at a depth of 0.0 Å for Au and 0.5 Å for Sn", "note": "The lattice lengths are the unstrained crystal's, and the bare levels the strained film's.", "bare_work_function_eV": 4.2}, "fit": "2 cells of AuSn₄(010) on 5 of NdOCl(001), with [10-1] along [120], in 81.3 Å² and 130 atoms; the film is strained by −2.2% and −2.4% in the plane and +2.7% along its normal", "values": {"electron_barrier_eV": 1.98, "hole_barrier_eV": 3.96, "work_of_separation_J_per_m2": 0.28, "shortest_distance_across_A": 3.01, "interface_dipole_eV": 0.15}, "standard_errors": {}, "definitions": {"electron_barrier_eV": "The substrate's conduction edge less the Fermi level.", "hole_barrier_eV": "The Fermi level less the substrate's valence edge.", "work_of_separation_J_per_m2": "The energy to part the interface into two relaxed slabs, with the film still strained.", "shortest_distance_across_A": "The shortest distance between an atom of the substrate and one of the film.", "interface_dipole_eV": "How far joining raises the film's levels against the substrate's, from where a common vacuum level puts them."}, "search": ["the learned potential PET-MAD, with D3's dispersion, relaxed 32 placings, and has a work of separation of 0.27 J/m² for this one", "NdOCl ends, before relaxing and in one cell of its face, in Cl, Nd at 1.3 Å, O₂ at 2.5 Å", "AuSn₄ ends, before relaxing and in one cell of its face, in Au, Sn₄ at 1.5 Å (the cut goes through a plane of Au₂, and leaves it partly filled, with Au)", "the potential has no spin, and was given La in place of Nd"], "other_endings": [], "bonding": "shortest distance across 3.01 Å (Au–Cl, the film's atom first); contacts within 1.17 times their covalent radii and 0.7 Å of both atoms' shortest: none", "structure": {"cell_A": [[4.031, 8.062, 0.0], [-8.062, 4.031, 0.0], [0.0, 0.0, 46.08]], "symbols": "Cl Nd O O Nd Cl Cl Nd O O Nd Cl Cl Nd O O Nd Cl Cl Nd O O Nd Cl Cl Nd O O Nd Cl Cl Nd O O Nd Cl Cl Nd O O Nd Cl Cl Nd O O Nd Cl Cl Nd O O Nd Cl Cl Nd O O Nd Cl Cl Nd O O Nd Cl Cl Nd O O Nd Cl Cl Nd O O Nd Cl Cl Nd O O Nd Cl Cl Nd O O Nd Cl Au Sn Sn Sn Sn Sn Sn Sn Sn Au Au Sn Sn Sn Sn Sn Sn Sn Sn Au Au Sn Sn Sn Sn Sn Sn Sn Sn Au Au Sn Sn Sn Sn Sn Sn Sn Sn Au", "substrate_atoms": 90, "positions_from_the_learned_potential_A": [[-2.02, 4.03, 7.03], [-4.03, 6.05, 8.47], [-4.03, 4.03, 9.71], [-2.01, 6.05, 9.71], [-2.01, 4.03, 10.95], [-4.03, 6.05, 12.34], [-2.02, 4.03, 14.07], [-4.03, 6.05, 15.41], [-4.03, 4.03, 16.59], [-2.02, 6.05, 16.59], [-2.02, 4.03, 17.78], [-4.03, 6.05, 19.11], [-2.02, 4.03, 20.84], [-4.02, 6.04, 22.21], [-4.02, 4.04, 23.48], [-2.01, 6.04, 23.47], [-2.01, 4.03, 24.72], [-4.04, 6.08, 26.12], [-2.02, 8.06, 7.03], [-4.03, 10.08, 8.47], [-4.03, 8.06, 9.71], [-2.01, 10.08, 9.71], [-2.01, 8.06, 10.95], [-4.03, 10.08, 12.34], [-2.02, 8.06, 14.07], [-4.03, 10.08, 15.41], [-4.03, 8.06, 16.59], [-2.02, 10.08, 16.59], [-2.02, 8.06, 17.78], [-4.03, 10.08, 19.11], [-2.02, 8.06, 20.84], [-4.03, 10.08, 22.21], [-4.02, 8.06, 23.46], [-2.01, 10.08, 23.45], [-2.01, 8.06, 24.7], [-4.03, 10.08, 25.99], [-6.05, 4.03, 7.03], [0.0, 2.02, 8.47], [-8.06, 4.03, 9.71], [-6.04, 6.05, 9.71], [-6.04, 4.03, 10.95], [-0.0, 2.02, 12.34], [-6.05, 4.03, 14.07], [-0.0, 2.02, 15.41], [0.0, 0.0, 16.59], [-6.05, 6.05, 16.59], [-6.05, 4.03, 17.78], [-0.0, 2.02, 19.11], [-6.05, 4.03, 20.84], [-0.01, 2.01, 22.21], [0.0, 0.01, 23.46], [-6.04, 6.04, 23.45], [-6.04, 4.04, 24.69], [0.02, 1.98, 26.13], [2.02, 4.03, 7.03], [0.0, 6.05, 8.47], [0.0, 4.03, 9.71], [2.02, 6.05, 9.71], [-6.04, 8.06, 10.95], [0.0, 6.05, 12.34], [2.02, 4.03, 14.07], [0.0, 6.05, 15.41], [-0.0, 4.03, 16.59], [2.02, 6.05, 16.59], [2.02, 4.03, 17.78], [0.0, 6.05, 19.11], [2.02, 4.03, 20.84], [0.0, 6.04, 22.21], [-0.0, 4.03, 23.48], [2.02, 6.04, 23.46], [-6.05, 8.05, 24.69], [0.04, 6.06, 26.12], [2.02, 8.06, 7.03], [-4.03, 2.02, 8.47], [0.0, 8.06, 9.71], [-2.01, 2.02, 9.71], [2.02, 8.06, 10.95], [-4.03, 2.02, 12.34], [2.02, 8.06, 14.07], [-4.03, 2.02, 15.41], [-0.0, 8.06, 16.59], [-2.02, 2.02, 16.59], [2.02, 8.06, 17.78], [-4.03, 2.02, 19.11], [2.02, 8.06, 20.84], [-4.03, 2.02, 22.22], [0.0, 8.06, 23.46], [-2.02, 2.02, 23.48], [2.01, 8.06, 24.7], [-0.03, 10.05, 26.12], [-6.08, 6.07, 39.05], [-3.89, 4.81, 38.39], [-0.2, 3.29, 38.41], [-2.8, 2.22, 38.45], [-1.3, 5.88, 38.46], [-4.74, 5.4, 35.6], [0.64, 2.71, 35.61], [-2.72, 2.7, 35.56], [-1.37, 5.42, 35.56], [0.98, 5.06, 33.99], [-1.04, 1.03, 33.98], [0.65, 9.45, 32.38], [-0.7, 6.74, 32.39], [-3.39, 4.73, 32.38], [-0.69, 3.38, 32.36], [-3.34, 1.84, 29.48], [-0.76, 6.26, 29.5], [-4.23, 5.34, 29.6], [0.13, 2.76, 29.57], [-2.05, 4.06, 28.97], [-0.03, 8.08, 39.05], [2.15, 6.83, 38.39], [-2.22, 9.34, 38.41], [-4.81, 8.27, 38.45], [-7.34, 3.87, 38.46], [1.31, 7.42, 35.6], [-1.38, 8.76, 35.61], [-4.74, 8.75, 35.56], [-3.38, 11.47, 35.56], [-5.07, 3.05, 33.99], [-3.05, 7.08, 33.98], [-5.4, 7.45, 32.35], [-6.74, 4.71, 32.35], [2.66, 6.76, 32.36], [-2.71, 9.42, 32.35], [-5.35, 7.92, 29.45], [-6.81, 4.21, 29.46], [1.85, 7.33, 29.56], [-1.92, 8.84, 29.55], [-4.07, 10.1, 28.75]], "relaxed_positions_A": [[-2.02, 4.03, 7.03], [-4.03, 6.05, 8.47], [-4.03, 4.03, 9.71], [-2.01, 6.05, 9.71], [-2.01, 4.03, 10.95], [-4.03, 6.05, 12.34], [-2.02, 4.03, 14.07], [-4.03, 6.05, 15.41], [-4.03, 4.03, 16.59], [-2.02, 6.05, 16.59], [-2.02, 4.03, 17.78], [-4.03, 6.05, 19.11], [-2.02, 4.03, 20.84], [-4.03, 6.04, 22.18], [-4.03, 4.03, 23.37], [-2.01, 6.04, 23.37], [-2.01, 4.03, 24.57], [-4.04, 6.08, 25.95], [-2.02, 8.06, 7.03], [-4.03, 10.08, 8.47], [-4.03, 8.06, 9.71], [-2.01, 10.08, 9.71], [-2.01, 8.06, 10.95], [-4.03, 10.08, 12.34], [-2.02, 8.06, 14.07], [-4.03, 10.08, 15.41], [-4.03, 8.06, 16.59], [-2.02, 10.08, 16.59], [-2.02, 8.06, 17.78], [-4.03, 10.08, 19.11], [-2.02, 8.06, 20.84], [-4.03, 10.08, 22.16], [-4.03, 8.06, 23.35], [-2.01, 10.08, 23.35], [-2.01, 8.07, 24.54], [-4.03, 10.08, 25.86], [-6.05, 4.03, 7.03], [0.0, 2.02, 8.47], [-8.06, 4.03, 9.71], [-6.04, 6.05, 9.71], [-6.04, 4.03, 10.95], [0.0, 2.02, 12.34], [-6.05, 4.03, 14.07], [0.0, 2.02, 15.41], [0.0, 0.0, 16.59], [-6.05, 6.05, 16.59], [-6.05, 4.03, 17.78], [0.0, 2.02, 19.11], [-6.05, 4.03, 20.84], [-0.0, 2.02, 22.18], [-0.0, 0.0, 23.35], [-6.05, 6.05, 23.35], [-6.05, 4.03, 24.54], [0.01, 1.98, 25.95], [2.02, 4.03, 7.03], [0.0, 6.05, 8.47], [0.0, 4.03, 9.71], [2.02, 6.05, 9.71], [-6.04, 8.06, 10.95], [0.0, 6.05, 12.34], [2.02, 4.03, 14.07], [0.0, 6.05, 15.41], [0.0, 4.03, 16.59], [2.02, 6.05, 16.59], [2.02, 4.03, 17.78], [0.0, 6.05, 19.11], [2.02, 4.03, 20.84], [-0.0, 6.04, 22.18], [-0.0, 4.03, 23.37], [2.01, 6.04, 23.35], [-6.04, 8.06, 24.53], [0.04, 6.06, 25.94], [2.02, 8.06, 7.03], [-4.03, 2.02, 8.47], [0.0, 8.06, 9.71], [-2.01, 2.02, 9.71], [2.02, 8.06, 10.95], [-4.03, 2.02, 12.34], [2.02, 8.06, 14.07], [-4.03, 2.02, 15.41], [0.0, 8.06, 16.59], [-2.02, 2.02, 16.59], [2.02, 8.06, 17.78], [-4.03, 2.02, 19.11], [2.02, 8.06, 20.84], [-4.03, 2.02, 22.18], [0.0, 8.06, 23.35], [-2.02, 2.02, 23.37], [2.01, 8.06, 24.54], [-0.04, 10.06, 25.94], [-6.07, 6.07, 39.03], [-3.89, 4.81, 38.38], [-0.2, 3.29, 38.39], [-2.8, 2.22, 38.43], [-1.29, 5.88, 38.44], [-4.73, 5.4, 35.59], [0.64, 2.71, 35.6], [-2.72, 2.7, 35.54], [-1.36, 5.42, 35.54], [0.98, 5.06, 33.97], [-1.04, 1.03, 33.96], [0.65, 9.43, 32.41], [-0.71, 6.74, 32.4], [-3.38, 4.72, 32.4], [-0.71, 3.39, 32.41], [-3.2, 1.78, 29.45], [-0.89, 6.34, 29.44], [-4.29, 5.2, 29.57], [0.2, 2.92, 29.57], [-2.04, 4.06, 28.9], [-0.03, 8.08, 39.03], [2.15, 6.83, 38.38], [-2.22, 9.34, 38.39], [-4.81, 8.27, 38.43], [-7.34, 3.87, 38.44], [1.31, 7.42, 35.59], [-1.38, 8.76, 35.6], [-4.74, 8.75, 35.54], [-3.38, 11.47, 35.54], [-5.07, 3.05, 33.97], [-3.05, 7.08, 33.96], [-5.41, 7.42, 32.4], [-6.74, 4.72, 32.4], [2.66, 6.74, 32.41], [-2.72, 9.43, 32.42], [-5.21, 7.84, 29.46], [-6.94, 4.31, 29.44], [1.76, 7.2, 29.59], [-1.82, 8.97, 29.6], [-4.06, 10.11, 28.87]], "largest_force_eV_per_A": 0.025}, "run_times": ["structure search with the learned potential PET-MAD and D3 (130 atoms): 281 s on 16 vCPUs (AMD EPYC).", "r²SCAN+rVV10 potentials and edges of a bulk crystal in our DFT code (6 atoms): 5 s on 16 vCPUs (AMD EPYC).", "HSE06 band edges of a bulk crystal in our DFT code (6 atoms): 30 s on 16 vCPUs (Intel Xeon).", "r²SCAN+rVV10 relaxation of a slab in our DFT code, 3 runs (40 to 130 atoms): 59 to 647 s each on 16 vCPUs (Intel Xeon).", "r²SCAN+rVV10 single point of a slab in our DFT code, 3 runs (40 to 130 atoms): 74 to 851 s each on 16 vCPUs (Intel Xeon)."]}